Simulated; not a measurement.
{"material": "R-3m SrCN₂(01-12) on R-3m RbLuO₂(10-11)", "family": "junctions of semiconductors and insulators", "design": {"substrate": "RbLuO2", "film": "SrCN2", "fit": 1}, "method": "One abrupt interface between two stoichiometric slabs in vacuum, at 0 K, with the film strained to the substrate. Indices are on the axes of each space group's standard setting. Each crystal was relaxed beforehand in r²SCAN+rVV10 in VASP. The learned potential PET-MAD ranked its faces and endings, and with D3 chose the arrangement, and but for magnetic metals and some other magnets set the film's thinning and inner displacements and each slab's far face, which DFT holds as they are. r²SCAN+rVV10 in our DFT code (PAW, 480 eV, dipole correction) relaxed up to 6 Å on each side of the interface, and the same atoms of each slab alone, for up to three pairs of endings. The values are those of the pair with the highest work of separation less the cost of its two cuts, which is the potential's less what the bare slabs gain in DFT. Band edges are those of the unstrained bulk crystals in HSE06, plus any spin–orbit shift from r²SCAN in VASP, lined up by the atoms' potentials in each slab's middle, and followed to the interface along any field there.", "check_against_measurements": {"summary": "The valence offsets were compared with published measurements on 103 pairs, whatever face was measured, and the conduction offsets on 40, many of them derived from measured gaps. They were 0.91 and 0.93 eV off (root mean square). Half of the valence offsets were within 0.38 eV, but 19 missed by over 1 eV, and the worst by 3.9 eV. Sorted afterwards, those with a face that is said to be made neutral by a partly filled plane, or with a warning of a field, did no better than predicting no change, and those with a gap of over 6 eV were about 1.2 eV off. The work and the dipole are unchecked. About a fifth of the library was added after this comparison: most of its magnets, ordered alloys and semimetals, every crystal of over 24 atoms, and those with Pr, Nd or a noble gas.", "properties": {"valence offset": {"bar": "missed, with a mean error in a change of 0.92 eV, against a bar of 0.35 and 1.76 for predicting no change", "least_change_taken_as_resolved": "0.95 eV"}, "conduction offset": {"bar": "missed, with a mean error in a change of 0.70 eV, against a bar of 0.35 and 1.42 for predicting no change", "least_change_taken_as_resolved": "0.95 eV"}}}, "known_limit": "Where our DFT code holds a lanthanide's 4f shell in the core, it uses pslibrary's PAW files with an added f projector. That projector was set by agreement with VASP, so a repeat in VASP isn't wholly independent. Our DFT code often warns that a k-mesh, which is shifted off Γ, lacks the crystal's symmetry. For 107 bulk crystals with that warning, the HSE06 gaps were within 0.1 eV of VASP's. Its effect on the slabs is untested.", "warnings": ["The 4f electrons of Lu are held in the core, as for a trivalent atom, by pslibrary's PAW files with an added f projector that was set by agreement with VASP.", "Nothing tests how far the two crystals would react in time, or whether this interface could be grown. Other faces, endings or oxygen contents can give very different values."], "caution": "Some of these results are doubtful; see the notes after them.", "substrate": {"formula": "RbLuO2", "space_group": "R-3m", "lattice_lengths_A": [3.366, 3.366, 19.334], "face": "(10-11)", "cells_in_the_ending": 2, "outer_planes_before_relaxing": "Rb, O₂ at 0.6 Å, Lu₂ at 1.4 Å, O₂ at 2.2 Å", "on_the_relaxed_bare_face": "each element's outermost atom lies at a depth of 0.0 Å for Rb, 1.5 Å for O and 2.4 Å for Lu", "hse06_gap_eV": 5.17, "r2scan_rvv10_gap_without_spin_orbit_coupling_eV": 4.17, "spin_orbit_coupling_included": true, "bare_ionisation_energy_eV": 3.6, "bare_electron_affinity_eV": -1.57}, "film": {"formula": "SrCN2", "space_group": "R-3m", "lattice_lengths_A": [3.952, 3.952, 15.122], "face": "(01-12)", "cells_in_the_ending": 1, "outer_planes_before_relaxing": "N, SrC at 0.5 Å, N at 1.0 Å", "on_the_relaxed_bare_face": "each element's outermost atom lies at a depth of 0.0 Å for N, 0.5 Å for C and 0.5 Å for Sr", "note": "The lattice lengths are the unstrained crystal's, and the bare levels the strained film's.", "hse06_gap_eV": 4.41, "r2scan_rvv10_gap_without_spin_orbit_coupling_eV": 3.46, "spin_orbit_coupling_included": true, "bare_ionisation_energy_eV": 5.14, "bare_electron_affinity_eV": 0.73}, "fit": "2 cells of SrCN₂(01-12) on 2 of RbLuO₂(10-11), with [20-2-1] along [01-1-1], in 43.9 Å² and 104 atoms; the film is strained by +4.3% and −3.8% in the plane and +0.6% along its normal", "values": {"valence_offset_eV": 1.11, "conduction_offset_eV": 0.35, "work_of_separation_J_per_m2": 0.63, "shortest_distance_across_A": 2.51, "interface_dipole_eV": 2.65, "alignment": "staggered (type II), with the lower conduction edge in RbLuO₂ and the higher valence edge in SrCN₂"}, "standard_errors": {}, "definitions": {"valence_offset_eV": "The film's valence edge less the substrate's.", "conduction_offset_eV": "The film's conduction edge less the substrate's.", "work_of_separation_J_per_m2": "The energy to part the interface into two relaxed slabs, with the film still strained.", "shortest_distance_across_A": "The shortest distance between an atom of the substrate and one of the film.", "interface_dipole_eV": "How far joining raises the film's levels against the substrate's, from where a common vacuum level puts them."}, "search": ["the learned potential PET-MAD, with D3's dispersion, relaxed 32 placings, and has a work of separation of 0.64 J/m² for this one", "RbLuO₂(10-11) is made neutral by a partly filled outer plane, and ends, before relaxing and in 2 cells of its face, in Rb, O₂ at 0.6 Å, Lu₂ at 1.4 Å, O₂ at 2.2 Å", "SrCN₂ ends, before relaxing and in one cell of its face, in N, SrC at 0.5 Å, N at 1.0 Å"], "other_endings": [], "bonding": "shortest distance across 2.51 Å (N–Lu, the film's atom first); contacts within 1.17 times their covalent radii and 0.7 Å of both atoms' shortest: N–Lu 2.3 per nm² at 2.51 Å, Sr–O 4.6 per nm² at 2.52–2.62 Å, C–Rb 4.6 per nm² at 2.68–2.99 Å, N–Rb 6.8 per nm² at 2.90–2.95 Å", "structure": {"cell_A": [[-1.683, 6.517, 0.0], [-6.733, 0.0, 0.0], [0.0, 0.0, 53.76]], "symbols": "Rb O O Lu Lu O O Rb Rb O O Lu Lu O O Rb Rb O O Lu Lu O O Rb Rb O O Lu Lu O O Rb Rb O O Lu Lu O O Rb Rb O O Lu Lu O O Rb Rb O O Lu Lu O O Rb N Sr C N N Sr C N N Sr C N N Sr C N N Sr C N N Sr C N N Sr C N N Sr C N N Sr C N N Sr C N N Sr C N N Sr C N", "substrate_atoms": 56, "positions_from_the_learned_potential_A": [[-6.74, 4.61, 7.27], [-5.11, 5.87, 8.99], [-1.63, 5.9, 8.96], [-1.69, 0.31, 9.83], [-5.05, 0.41, 9.91], [-6.75, 1.7, 10.59], [-3.34, 1.69, 10.6], [-5.05, 3.87, 10.94], [-1.69, 3.85, 10.89], [-3.36, 6.12, 11.85], [-6.73, 6.14, 11.88], [-6.74, 0.91, 12.66], [-3.36, 0.91, 12.66], [-5.05, 2.14, 13.45], [-1.68, 2.14, 13.46], [-3.37, 4.34, 14.1], [-6.73, 4.34, 14.1], [-6.73, 0.06, 14.74], [-3.37, 0.06, 14.74], [-5.05, 1.3, 15.54], [-1.68, 1.3, 15.54], [-3.37, 2.55, 16.33], [-6.73, 2.55, 16.33], [-1.68, 4.78, 16.98], [-5.05, 4.78, 16.98], [-5.05, 0.49, 17.62], [-1.68, 0.49, 17.62], [-3.37, 1.74, 18.42], [-6.73, 1.74, 18.42], [-1.68, 2.98, 19.22], [-5.05, 2.98, 19.22], [-6.73, 5.21, 19.86], [-3.37, 5.21, 19.86], [-3.37, 0.93, 20.51], [-6.73, 0.93, 20.51], [-1.68, 2.17, 21.3], [-5.05, 2.17, 21.3], [-6.73, 3.42, 22.1], [-3.37, 3.42, 22.1], [-5.05, 5.65, 22.74], [-1.68, 5.65, 22.74], [-1.67, 1.33, 23.39], [-5.05, 1.34, 23.37], [-6.75, 2.58, 24.2], [-3.34, 2.58, 24.2], [-5.03, 3.91, 24.94], [-1.69, 3.82, 25.02], [-3.3, 6.17, 26.03], [-6.81, 6.09, 25.6], [-6.66, 1.8, 26.27], [-3.42, 1.79, 26.27], [-5.05, 3.21, 26.91], [-1.67, 3.05, 27.17], [-3.41, 4.2, 27.95], [-6.71, 4.21, 27.75], [-4.18, 0.08, 28.53], [-3.81, 0.23, 46.49], [-7.91, 6.0, 46.02], [-7.12, 2.79, 46.05], [-6.21, 2.08, 45.58], [-7.71, 5.85, 43.49], [-3.48, 5.18, 42.97], [-6.84, 5.18, 42.94], [-5.98, 4.51, 42.39], [-5.76, 1.68, 40.35], [-5.69, 4.33, 39.8], [-2.33, 4.32, 39.8], [-1.42, 3.71, 39.24], [-5.57, 4.14, 37.22], [-1.3, 3.53, 36.66], [-0.45, 0.27, 36.66], [-7.96, 6.17, 36.11], [-3.5, 0.07, 34.03], [-7.72, 5.96, 33.54], [-6.93, 2.7, 33.6], [-6.05, 2.01, 33.1], [-7.8, 6.19, 30.78], [-6.21, 2.26, 30.61], [-6.82, 5.45, 30.85], [-5.82, 4.75, 30.88], [-1.29, 3.48, 46.49], [-3.7, 2.74, 46.02], [-4.6, 6.04, 46.05], [-3.69, 5.34, 45.58], [-3.5, 2.59, 43.49], [-6.0, 1.92, 42.97], [-2.63, 1.92, 42.94], [-1.77, 1.25, 42.39], [-3.24, 4.94, 40.35], [-1.48, 1.07, 39.8], [-4.85, 1.07, 39.8], [-3.94, 0.45, 39.24], [-1.36, 0.88, 37.22], [-3.82, 0.27, 36.66], [-4.66, 3.53, 36.66], [-3.75, 2.91, 36.11], [-1.1, 3.39, 34.07], [-3.56, 2.68, 33.52], [-4.31, 5.93, 33.48], [-3.42, 5.27, 32.93], [-3.54, 2.37, 30.79], [-3.3, 4.99, 30.29], [-2.61, 2.04, 30.05], [-1.7, 1.7, 29.28]], "relaxed_positions_A": [[-6.74, 4.61, 7.27], [-5.11, 5.87, 8.99], [-1.63, 5.9, 8.96], [-1.69, 0.31, 9.83], [-5.05, 0.41, 9.91], [-6.75, 1.7, 10.59], [-3.34, 1.69, 10.6], [-5.05, 3.87, 10.94], [-1.69, 3.85, 10.89], [-3.36, 6.12, 11.85], [-6.73, 6.14, 11.88], [-6.74, 0.91, 12.66], [-3.36, 0.91, 12.66], [-5.05, 2.14, 13.45], [-1.68, 2.14, 13.46], [-3.37, 4.34, 14.1], [-6.73, 4.34, 14.1], [-6.73, 0.06, 14.74], [-3.37, 0.06, 14.74], [-5.05, 1.3, 15.54], [-1.68, 1.3, 15.54], [-3.37, 2.55, 16.33], [-6.73, 2.55, 16.33], [-1.68, 4.78, 16.98], [-5.05, 4.78, 16.98], [-5.05, 0.49, 17.62], [-1.68, 0.49, 17.62], [-3.37, 1.74, 18.42], [-6.73, 1.74, 18.42], [-1.68, 2.98, 19.22], [-5.05, 2.98, 19.22], [-6.73, 5.21, 19.86], [-3.37, 5.21, 19.86], [-3.37, 0.93, 20.51], [-6.73, 0.93, 20.51], [-1.68, 2.17, 21.3], [-5.05, 2.17, 21.3], [-6.73, 3.42, 22.1], [-3.37, 3.42, 22.1], [-5.05, 5.65, 22.74], [-1.68, 5.65, 22.74], [-1.68, 1.35, 23.38], [-5.04, 1.36, 23.37], [-6.75, 2.57, 24.17], [-3.34, 2.58, 24.17], [-5.05, 3.88, 24.95], [-1.67, 3.78, 25.05], [-3.32, 6.12, 25.95], [-6.81, 6.08, 25.51], [-6.66, 1.75, 26.19], [-3.42, 1.74, 26.23], [-5.01, 3.1, 26.88], [-1.67, 2.94, 27.13], [-3.36, 4.16, 27.83], [-6.66, 3.8, 28.06], [-4.27, -0.05, 28.41], [-3.94, 0.49, 46.27], [-8.03, 6.27, 45.81], [-7.25, 3.05, 45.83], [-6.34, 2.34, 45.37], [-7.84, 6.11, 43.27], [-3.6, 5.44, 42.75], [-6.97, 5.44, 42.73], [-6.1, 4.77, 42.17], [-5.89, 1.94, 40.14], [-5.82, 4.59, 39.58], [-2.45, 4.59, 39.58], [-1.54, 3.97, 39.03], [-5.7, 4.4, 37.0], [-1.42, 3.79, 36.45], [-0.58, 0.53, 36.45], [-8.09, 6.44, 35.89], [-3.57, 0.35, 33.86], [-7.78, 6.2, 33.35], [-7.06, 2.91, 33.38], [-6.17, 2.22, 32.88], [-7.83, 6.35, 30.61], [-6.34, 2.5, 30.31], [-6.85, 5.62, 30.79], [-5.85, 4.94, 30.93], [-1.41, 3.75, 46.27], [-3.82, 3.01, 45.81], [-4.72, 6.31, 45.83], [-3.81, 5.6, 45.37], [-3.63, 2.85, 43.27], [-6.13, 2.18, 42.75], [-2.76, 2.18, 42.73], [-1.89, 1.51, 42.17], [-3.36, 5.2, 40.14], [-1.61, 1.33, 39.58], [-4.98, 1.33, 39.58], [-4.07, 0.72, 39.03], [-1.49, 1.14, 37.0], [-3.95, 0.53, 36.45], [-4.79, 3.79, 36.45], [-3.88, 3.18, 35.89], [-1.21, 3.61, 33.87], [-3.71, 2.95, 33.3], [-4.36, 6.2, 33.32], [-3.48, 5.55, 32.77], [-3.6, 2.55, 30.63], [-3.34, 5.19, 30.14], [-2.74, 2.04, 29.92], [-1.89, 1.51, 29.18]], "largest_force_eV_per_A": 0.208}, "notes_on_the_results": {"warnings": ["Alone, the slab of RbLuO₂ has states deep in its gap, as a face that isn't fully reconstructed does. Its bare levels, the dipole and the work may therefore be far from a real surface's, and so may the line-up where the crystals hardly bond.", "The joined cell has rearranged, moving an atom of N in SrCN₂ by 1.3 Å, and another search could end elsewhere.", "Alone, the slab of RbLuO₂ has rearranged, moving an atom of Rb by 1.3 Å. Its bare levels are that slab's, and the work is measured against it."]}, "run_times": ["structure search with the learned potential PET-MAD and D3 (104 atoms): 289 s on 16 vCPUs (AMD EPYC).", "r²SCAN+rVV10 potentials and edges of a bulk crystal in our DFT code (4 atoms): 2 s on 16 vCPUs (AMD EPYC).", "HSE06 band edges of a bulk crystal in our DFT code (4 atoms): 14 s on 16 vCPUs (AMD EPYC).", "r²SCAN+rVV10 potentials and edges of a bulk crystal in our DFT code (4 atoms): 8 s on 16 vCPUs (AMD EPYC).", "HSE06 band edges of a bulk crystal in our DFT code (4 atoms): 6 s on 16 vCPUs (AMD EPYC).", "r²SCAN+rVV10 relaxation of a slab in our DFT code, 2 runs (56 to 104 atoms): 449 to 3,550 s each on 16 vCPUs (Intel Xeon).", "r²SCAN+rVV10 single point of a slab in our DFT code, 2 runs (56 to 104 atoms): 145 to 346 s each on 16 vCPUs (Intel Xeon).", "r²SCAN+rVV10 relaxation of a slab in our DFT code (48 atoms): 55 s on 16 vCPUs (Intel Xeon).", "r²SCAN+rVV10 single point of a slab in our DFT code (48 atoms): 41 s on 16 vCPUs (Intel Xeon)."]}